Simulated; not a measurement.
{"material": "amorphous Al₃₆Si₃₆Mg₂₈ oxide", "family": "silicate, aluminate and oxynitride glasses", "design": {"Al": 36, "Mg": 28, "Sr": 0, "La": 0, "Y": 0, "Sc": 0, "Ta": 0, "Ti": 0, "nitrogen": 0}, "nominal_atomic_percent": {"Al": 14.17, "Si": 14.17, "Mg": 11.02, "O": 60.63}, "method": "One small cell of this glass, which a learned potential quenched from the melt. r²SCAN in the DFT code relaxed the atoms without spin, in a cell whose volume the potential had set, and HSE06 was run on the result. A gap lies between a cell's highest filled and lowest empty levels at Γ, so tail and defect states count. The formation energy is from the elements' crystals and O₂ and N₂ molecules, with no correction. The quench is many orders of magnitude faster than any real melt's, and the glass has no hydrogen or pores, so a deposited film may be denser or lighter. This composition may crystallise or unmix when it is really melted.", "check_against_measurements": "None of these values has been checked against measurements.", "atoms_in_the_cell": {"Al": 12, "Mg": 9, "O": 49, "Si": 11}, "shows_crystalline_order": false, "formation_energy_ev_per_atom": -3.006, "r2scan_gap_ev": 3.857, "hse06_gap_ev": 4.954, "relaxation": {"converged": true, "steps": 5, "energy_change_ev": -0.056, "largest_force_left_ev_per_angstrom": 0.054}, "structure_from_the_learned_potential": {"cubic_cell_side_angstrom": 10.07, "positions_angstrom": {"Al": [[8.636, 6.097, 7.857], [1.07, 7.135, 9.638], [5.987, 1.198, 1.001], [1.874, 7.482, 4.25], [7.226, 3.776, 1.746], [4.302, 3.257, 2.575], [6.622, 4.33, 4.693], [8.41, 8.897, 6.091], [2.62, 9.673, 1.975], [1.964, 4.318, 0.928], [4.016, 8.422, 9.415], [0.747, 0.958, 6.896]], "Mg": [[2.999, 1.528, 9.919], [1.993, 6.671, 7.191], [3.816, 4.562, 5.391], [5.699, 9.961, 4.318], [7.141, 6.834, 2.457], [3.479, 6.567, 1.827], [8.127, 2.357, 8.887], [8.18, 8.963, 10.001], [3.518, 9.484, 6.181]], "O": [[6.525, 0.52, 2.577], [3.153, 4.988, 7.218], [4.811, 8.392, 5.028], [9.826, 9.736, 6.428], [8.724, 3.466, 2.542], [2.16, 8.084, 5.863], [7.74, 9.418, 4.466], [9.105, 0.771, 9.608], [5.461, 3.464, 5.884], [5.207, 4.766, 8.972], [9.895, 4.879, 5.717], [0.822, 2.283, 3.881], [7.904, 3.295, 5.332], [5.231, 7.068, 2.807], [2.365, 8.092, 2.657], [9.84, 2.423, 7.048], [2.709, 3.63, 9.529], [2.569, 7.639, 8.844], [4.672, 9.383, 8.027], [6.842, 5.387, 1.025], [8.55, 7.035, 6.208], [5.984, 3.701, 3.074], [7.32, 6.649, 8.904], [8.35, 4.328, 7.763], [0.882, 3.026, 1.399], [2.942, 0.575, 3.399], [3.736, 9.591, 0.604], [3.425, 4.583, 1.891], [0.236, 6.392, 8.281], [5.516, 5.726, 5.101], [6.482, 1.527, 7.73], [4.442, 2.007, 1.308], [1.494, 0.677, 8.537], [4.988, 7.1, 0.039], [3.371, 3.002, 4.129], [4.947, 0.868, 5.806], [0.224, 6.926, 4.127], [4.159, 2.552, 7.883], [0.122, 8.61, 9.896], [7.3, 9.105, 7.455], [7.88, 5.714, 4.0], [9.201, 0.886, 2.572], [1.549, 6.01, 0.792], [8.04, 8.562, 1.921], [7.028, 2.555, 0.504], [1.43, 0.507, 1.004], [6.428, 10.026, 9.806], [3.212, 6.235, 4.312], [2.177, 1.181, 5.846]], "Si": [[4.746, 6.937, 4.347], [0.52, 0.152, 9.769], [6.191, 9.996, 8.17], [9.167, 6.128, 4.913], [5.267, 2.133, 6.724], [3.804, 4.095, 8.41], [9.028, 3.639, 6.4], [9.935, 2.42, 2.542], [8.016, 9.888, 2.882], [6.082, 5.948, 9.724], [2.302, 1.75, 4.313]]}}, "structure_relaxed_by_dft": {"cubic_cell_side_angstrom": 10.07, "positions_angstrom": {"Al": [[8.648, 6.092, 7.854], [1.075, 7.138, 9.653], [5.969, 1.185, 0.997], [1.885, 7.495, 4.251], [7.207, 3.758, 1.748], [4.291, 3.255, 2.581], [6.62, 4.331, 4.697], [8.417, 8.889, 6.081], [2.625, 9.683, 1.968], [1.957, 4.333, 0.941], [4.026, 8.424, 9.422], [0.738, 0.953, 6.892]], "Mg": [[2.957, 1.556, 9.918], [1.989, 6.69, 7.207], [3.812, 4.58, 5.401], [5.721, 9.958, 4.331], [7.153, 6.831, 2.451], [3.478, 6.551, 1.881], [8.133, 2.356, 8.877], [8.207, 9.003, 10.003], [3.527, 9.475, 6.174]], "O": [[6.524, 0.514, 2.576], [3.144, 4.991, 7.226], [4.818, 8.392, 5.024], [9.827, 9.724, 6.426], [8.713, 3.468, 2.533], [2.166, 8.086, 5.867], [7.754, 9.394, 4.443], [9.122, 0.778, 9.588], [5.456, 3.469, 5.899], [5.194, 4.762, 8.98], [9.893, 4.874, 5.721], [0.797, 2.277, 3.891], [7.901, 3.284, 5.33], [5.253, 7.058, 2.817], [2.376, 8.107, 2.655], [9.808, 2.405, 7.064], [2.699, 3.636, 9.538], [2.57, 7.651, 8.856], [4.673, 9.384, 8.027], [6.838, 5.373, 1.021], [8.569, 7.03, 6.207], [5.975, 3.695, 3.079], [7.335, 6.638, 8.917], [8.341, 4.323, 7.758], [0.88, 3.034, 1.414], [2.922, 0.584, 3.393], [3.767, 9.598, 0.612], [3.426, 4.581, 1.896], [0.239, 6.39, 8.298], [5.525, 5.729, 5.111], [6.471, 1.523, 7.731], [4.43, 2.015, 1.306], [1.501, 0.67, 8.525], [4.999, 7.1, 0.042], [3.351, 3.01, 4.131], [4.929, 0.873, 5.799], [0.228, 6.936, 4.127], [4.142, 2.541, 7.884], [0.126, 8.617, 9.885], [7.3, 9.114, 7.438], [7.888, 5.716, 3.999], [9.196, 0.888, 2.553], [1.563, 6.023, 0.808], [8.051, 8.566, 1.902], [7.015, 2.542, 0.498], [1.444, 0.505, 0.975], [6.45, 10.019, 9.799], [3.226, 6.246, 4.298], [2.161, 1.176, 5.837]], "Si": [[4.762, 6.935, 4.349], [0.529, 0.149, 9.75], [6.192, 9.987, 8.171], [9.183, 6.121, 4.904], [5.26, 2.134, 6.728], [3.788, 4.089, 8.413], [9.02, 3.636, 6.399], [9.93, 2.423, 2.546], [8.02, 9.884, 2.868], [6.077, 5.943, 9.72], [2.288, 1.753, 4.311]]}}, "run_times": ["a learned potential's quench at 7 K/ps in LAMMPS, 4 melts to a run, 4 runs (396 to 404 atoms): 3,325 to 3,440 s each on 4 vCPUs (AMD EPYC, Intel Xeon).", "a learned potential's quench of 6 small cells in LAMMPS (81 atoms): 162 s on 4 vCPUs (AMD EPYC).", "r²SCAN relaxation, 6 runs (76 to 84 atoms): 11 to 48 s each on 16 vCPUs (AMD EPYC, Intel Xeon).", "r²SCAN single point, 6 runs (76 to 84 atoms): 5 to 7 s each on 16 vCPUs (AMD EPYC, Intel Xeon).", "HSE06 single point, 6 runs (76 to 84 atoms): 14 to 32 s each on 16 vCPUs (AMD EPYC, Intel Xeon)."]}